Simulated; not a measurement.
{"subject": "Diffusion of N as an interstitial along the (114)[1-10] symmetric tilt boundary of MoSi2 (C11b)", "series": ["Interstitials diffusing along the (114)[1-10] symmetric tilt boundary of MoSi2 (C11b), in which the moving element changes", "Diffusion of N as an interstitial along grain boundaries of MoSi2 (C11b), in which the boundary changes"], "method": "Plane-wave PAW r²SCAN, at a cutoff of 510 eV, with no spin–orbit coupling, zero-point energy, tunnelling or entropy. The periodic cell has 144 sites and one defect, 9.1 Å from its images. Its size is fixed, as are the atoms at its second boundary, 12.0 Å away. The perfect crystal's cell has 81 sites, and meshes that are about as dense. The perfect crystal's lowest form was also relaxed in r²SCAN in a cell of 432 sites. That changes its lowest energy by -0.02 eV in r²SCAN, -0.02 eV in PBEsol and -0.03 eV in RPBE, and the segregation energies count from there. The perfect crystal's barriers are still the smaller cell's. A learned potential proposed the defect's forms and the hops between them, some of several atoms at once, within about 4.5 Å of the boundary. An optimiser of ours then relaxed on r²SCAN's forces the forms that might be lowest, and the forms and saddles of the lowest routes, aiming at 0.03 eV/Å, on 4 k-points and with a Gaussian smearing of 0.25 eV. Those runs had no spin. Hops in which atoms pass from site to site in a ring round the cell, or that take an antisite about half its width from the rest of the defect, were left out. Each relaxed hop was traced from end to end, in steps that move no atom by more than about 1 Å, so a short one may have no points but its ends and its top. No frequencies were calculated. Each energy is a single point on 29 k-points, with a search for lower electronic states, extrapolated from a smearing of 0.15 eV. There the program solves a few k-points and interpolates to the rest, and the search's trials take a coarser mesh. The other methods are such single points on r²SCAN's deciding structures, on 29 k-points, scaled to their own volume of MoSi2: PBEsol (480 eV, lengths × 0.9978) and RPBE (480 eV, lengths × 1.0101). Lengths, charges and moments are r²SCAN's. A route is a chain of hops that carries N on without end, at least partly along the named direction, and its migration barrier is its highest point over that defect's lowest form. Each migration barrier counts from the lowest state in its own cell, so where the boundary binds the mover it can have a higher one than the crystal and still carry more.", "known_errors": "In random cases without a gap, a second search, twice as hard and on another potential, changed the easiest direction's value by 0.03 eV on average (2% of the mean value), and by over 0.1 eV in 4 of 32, and the other direction's by 0.02 eV on average (1% of the mean value), and by over 0.1 eV in 3 of 32. In tests, mostly of metals' grain boundaries, a new search in a cell of about twice the area changed the easiest direction's value by 0.15 eV on average (8% of the mean value), and by over 0.1 eV in 7 of 12, and the other direction's by 0.13 eV on average (6% of the mean value), and by over 0.1 eV in 3 of 11. One ordered boundary or interface at 0 K isn't a real one, which is more disordered and has many routes. In MoSi2 and WSi2 a defect's energy can converge slowly with the cell's size. So a weak binding's sign may differ at a lower coverage. ", "lab_check": "Too few measurements could be compared to pass or fail our migration barriers in conducting compounds. The mean error of r²SCAN was 1.56 eV for 3 loosely measured activation energies of guests in films of TiN (205% of their size, with all of ours too high). Such measurements disagree widely, and a film may have open gaps between its grains.", "clean_boundary": {"method": "r²SCAN", "crystal": "C11b", "disorientation_deg": 81.73, "energy_J_m2": 1.927, "excess_volume_A": 0.18, "work_of_separation_J_m2": 3.55, "roomiest_hole_radius_A": 2.0, "roomiest_hole_radius_in_the_bulk_A": 1.73, "repeat_in_coincidence_cells": 1, "found_by": "A search of 1,201 trials on interatomic potentials, ranked by the learned PET-MAD, varied the grains' slide, the boundary's number of atoms and its repeat, at the crystal's composition. r²SCAN relaxed the lowest candidates, and this is the lowest of those that ended soundly, or the simplest that ties with it."}, "in_the_perfect_crystal": [{"defect": "N as an interstitial", "searched": {"PET-MAD": {"starts": 30, "forms": 3, "paths": 164}, "r²SCAN": {"forms": 2, "paths": 9, "further_tops_looked_at": 11}}, "forms": [{"form": "A", "N": {"neighbours_A": {"Si": [1.75, 1.76], "Mo": [2.05, 2.05]}, "next_atom_beyond_those_A": 2.48, "Voronoi_volume_A3": 8.5, "Bader_charge_e": -2.16}, "over_the_lowest_form_eV": {"r²SCAN": 0.0}}, {"form": "B", "N": {"neighbours_A": {"Si": [1.72, 1.72], "Mo": [1.97]}, "next_atom_beyond_those_A": 2.34, "Voronoi_volume_A3": 9.6, "Bader_charge_e": -2.12}, "over_the_lowest_form_eV": {"r²SCAN": 0.49}}], "main_hops": [{"hop": 1, "between_forms": ["B", "B"], "atoms_that_move_A": [["N", 0.82]], "N_at_the_top": {"neighbours_A": {"Si": [1.72, 1.72], "Mo": [2.03, 2.03]}, "next_atom_beyond_those_A": 2.87, "Voronoi_volume_A3": 9.4, "Bader_charge_e": -2.11}, "top_over_its_two_ends_eV": {"r²SCAN": [0.21, 0.21]}, "top_over_the_lowest_form_eV": {"r²SCAN": 0.7}}, {"hop": 2, "between_forms": ["A", "B"], "atoms_that_move_A": [["N", 1.56]], "N_at_the_top": {"neighbours_A": {"Si": [1.73, 1.89], "Mo": [1.97, 1.97]}, "next_atom_beyond_those_A": 2.48, "Voronoi_volume_A3": 9.0, "Bader_charge_e": -2.01}, "top_over_its_two_ends_eV": {"r²SCAN": [0.96, 0.47]}, "top_over_the_lowest_form_eV": {"r²SCAN": 0.96}}], "lowest_route_in_any_direction": {"hops_in_a_repeat": 3, "repeat_A": 3.2, "highest_hop": 2, "migration_barrier_eV": {"r²SCAN": 0.96, "PBEsol": 0.94, "RPBE": 0.87}}}], "at_the_boundary": [{"defect": "N as an interstitial", "searched": {"PET-MAD": {"starts": 175, "forms": 62, "paths": 755}, "r²SCAN": {"forms": 21, "paths": 4, "further_tops_looked_at": 49}}, "forms": [{"form": "A", "N": {"height_A": 0.44, "neighbours_A": {"Si": [1.74, 1.77, 1.8, 1.81]}, "next_atom_beyond_those_A": 3.01, "Voronoi_volume_A3": 9.4, "Bader_charge_e": -2.61}, "over_the_lowest_form_eV": {"r²SCAN": 0.0}}, {"form": "B", "N": {"height_A": 0.31, "neighbours_A": {"Si": [1.8, 1.86, 1.87]}, "next_atom_beyond_those_A": 2.24, "Voronoi_volume_A3": 9.7, "Bader_charge_e": -2.22}, "over_the_lowest_form_eV": {"r²SCAN": 0.09}}, {"form": "C", "N": {"height_A": 0.2, "neighbours_A": {"Si": [1.75, 1.78, 1.8]}, "next_atom_beyond_those_A": 2.29, "Voronoi_volume_A3": 9.9, "Bader_charge_e": -2.3}, "over_the_lowest_form_eV": {"r²SCAN": 0.13}}, {"form": "D", "N": {"height_A": 0.44, "neighbours_A": {"Si": [1.76, 1.78]}, "next_atom_beyond_those_A": 2.09, "Voronoi_volume_A3": 10.5, "Bader_charge_e": -2.04}, "atoms_between_sites": ["N", "Si"], "host_atoms_well_off_their_sites": 1, "over_the_lowest_form_eV": {"r²SCAN": 0.55}}, {"form": "E", "N": {"height_A": 0.87, "neighbours_A": {"Si": [1.78, 1.8, 1.9], "Mo": [2.08]}, "next_atom_beyond_those_A": 2.49, "Voronoi_volume_A3": 9.9, "Bader_charge_e": -2.25}, "over_the_lowest_form_eV": {"r²SCAN": 0.75}}], "main_hops": [{"hop": 1, "between_forms": ["C", "A"], "atoms_that_move_A": [["N", 0.75]], "N_at_the_top": {"height_A": 0.13, "neighbours_A": {"Si": [1.73, 1.77, 1.8, 2.12]}, "next_atom_beyond_those_A": 2.7, "Voronoi_volume_A3": 9.8, "Bader_charge_e": -2.42}, "top_over_its_two_ends_eV": {"r²SCAN": [0.28, 0.41]}, "top_over_the_lowest_form_eV": {"r²SCAN": 0.41}}, {"hop": 2, "between_forms": ["C", "D"], "atoms_that_move_A": [["N", 1.79]], "N_at_the_top": {"height_A": 0.07, "neighbours_A": {"Si": [1.71, 1.72]}, "next_atom_beyond_those_A": 2.17, "Voronoi_volume_A3": 11.0, "Bader_charge_e": -1.99}, "top_over_its_two_ends_eV": {"r²SCAN": [1.34, 0.92]}, "top_over_the_lowest_form_eV": {"r²SCAN": 1.47}}, {"hop": 3, "between_forms": ["A", "E"], "atoms_that_move_A": [["N", 2.81]], "N_at_the_top": {"height_A": 0.06, "neighbours_A": {"Si": [1.76, 1.79, 1.89], "Mo": [2.08]}, "next_atom_beyond_those_A": 2.55, "Voronoi_volume_A3": 9.5}, "top_over_its_two_ends_eV": {"r²SCAN": [1.75, 1.0]}, "top_over_the_lowest_form_eV": {"r²SCAN": 1.75}}, {"hop": 4, "between_forms": ["D", "E"], "atoms_that_move_A": [["N", 2.55], ["Si", 0.84]], "N_at_the_top": {"height_A": 0.08, "neighbours_A": {"Mo": [1.93, 1.94, 2.11], "Si": [2.26, 2.41, 2.43, 2.46]}, "next_atom_beyond_those_A": 2.74, "Voronoi_volume_A3": 9.8, "Bader_charge_e": -1.37}, "top_over_its_two_ends_eV": {"r²SCAN": [1.33, 1.13]}, "top_over_the_lowest_form_eV": {"r²SCAN": 1.88}}], "lowest_route_along_[1-10]": {"hops_in_a_repeat": 4, "repeat_A": {"[1-10]": 2.26, "[22-1]": 5.98}, "highest_hop": 4, "migration_barrier_eV": {"r²SCAN": 1.88, "PBEsol": 1.38, "RPBE": 1.52}}, "lowest_route_along_[22-1]": {"hops_in_a_repeat": 4, "repeat_A": {"[1-10]": 2.26, "[22-1]": 5.98}, "highest_hop": 4, "migration_barrier_eV": {"r²SCAN": 1.88, "PBEsol": 1.38, "RPBE": 1.52}}}], "result": {"in the perfect crystal": {"migration_barrier_eV": {"r²SCAN": 0.96, "PBEsol": 0.94, "RPBE": 0.87}}, "along [1-10]": {"migration_barrier_eV": {"r²SCAN": 1.88, "PBEsol": 1.38, "RPBE": 1.52}}, "along [22-1]": {"migration_barrier_eV": {"r²SCAN": 1.88, "PBEsol": 1.38, "RPBE": 1.52}}, "segregation_energy_eV_negative_if_bound": {"r²SCAN": -2.58, "PBEsol": -2.23, "RPBE": -2.24}, "easiest_top_over_the_lowest_state_in_the_perfect_crystal_eV": {"r²SCAN": -0.7, "PBEsol": -0.86, "RPBE": -0.73}, "easiest_direction_less_the_perfect_crystal_eV": {"r²SCAN": 0.92, "PBEsol": 0.44, "RPBE": 0.65}, "agreement": "The methods agree on the sign. In r²SCAN, PBEsol and RPBE the migration barrier is higher along the boundary. They span 0.48 eV, or 52% of the largest.", "with_the_segregation_energy_counted": {"about": "That difference plus the segregation energy is the change in the activation energy of the flux that this defect carries, while it's dilute and in equilibrium with the perfect crystal. A strongly bound one soon fills its sites, and then gains less. Another defect may carry more.", "easiest_direction_less_the_perfect_crystal_eV": {"r²SCAN": -1.66, "PBEsol": -1.8, "RPBE": -1.59}, "agreement": "The methods agree on the sign. In r²SCAN, PBEsol and RPBE that flux has a lower activation energy along the boundary. They span 0.21 eV, or 12% of the largest."}, "log10_rates": {"about": "The common logarithm of (kT/h) exp(−E/kT), per second, with that migration barrier as E. The prefactor is assumed, and entropies and correlation are left out, so it may be off by a few powers of ten. It's for a defect that is already there.", "at_100_C": {"easiest direction": {"r²SCAN": -12.5, "PBEsol": -5.7, "RPBE": -7.6, "spread": 6.8}, "perfect crystal": {"r²SCAN": -0.1, "PBEsol": 0.2, "RPBE": 1.1, "spread": 1.2}}, "at_400_C": {"easiest direction": {"r²SCAN": -0.9, "PBEsol": 2.8, "RPBE": 1.8, "spread": 3.7}, "perfect crystal": {"r²SCAN": 6.0, "PBEsol": 6.1, "RPBE": 6.6, "spread": 0.6}}}}, "structures": {"of": "N as an interstitial, at the boundary, relaxed in r²SCAN", "cell_A": [[6.792, -5.9819, 0.0], [6.792, 5.9819, 0.0], [0.0, 0.0, 24.0344]], "boundary_at_z_A": 12.02, "symbols": "Si Mo Si Si Si Si Mo Si Si Mo Si Si Si Si Mo Si Si Mo Si Si Si Si Mo Si Mo Si Si Mo Si Si Mo Si Si Mo Si Si Mo Si Si Mo Si Si Mo Si Si Mo Si Si Mo Si Si Mo Si Si Mo Si Si Mo Si Si Mo Si Si Mo Mo Si Si Mo Si Si Mo Si Si Mo Si Si Mo Si Si Mo Si Si Mo Si Si Mo Si Si Mo Si Si Mo Si Si Mo Si Si Mo Si Si Mo Si Si Mo Mo Si Si Mo Si Si Mo Si Si Mo Si Si Mo Si Si Mo Si Si Mo Si Si Mo Si Si Mo Si Si Mo Si Si Mo Si Si Mo Si Si Mo Si Si Mo N", "lowest_form_A": [[0.8, 2.63, 0.24], [0.06, 5.03, 0.49], [2.66, 1.52, 0.98], [2.45, 4.25, 1.65], [2.05, 0.12, 22.04], [-0.24, 3.44, 22.35], [-0.24, 0.86, 22.92], [2.27, 4.42, 23.31], [5.33, 2.63, 0.24], [4.58, 5.03, 0.49], [7.18, 1.52, 0.98], [6.98, 4.25, 1.65], [6.58, 0.12, 22.04], [4.29, 3.44, 22.35], [4.29, 0.86, 22.92], [6.79, 4.42, 23.31], [9.86, 2.63, 0.24], [9.11, 5.03, 0.49], [11.71, 1.52, 0.98], [11.51, 4.25, 1.65], [11.11, 0.12, 22.04], [8.82, 3.44, 22.35], [8.82, 0.86, 22.92], [11.32, 4.42, 23.31], [0.24, 0.78, 2.05], [0.17, 3.35, 2.55], [0.22, 5.93, 3.0], [2.46, 2.5, 3.5], [2.47, 5.08, 4.04], [0.2, 1.65, 4.47], [0.21, 4.21, 4.96], [2.46, 0.79, 5.48], [2.47, 3.36, 5.95], [-2.06, 5.93, 6.44], [0.2, 2.51, 6.94], [0.2, 5.08, 7.44], [2.47, 1.64, 7.92], [2.46, 4.23, 8.44], [0.2, 0.78, 8.87], [0.19, 3.33, 9.28], [0.19, 5.83, 9.98], [2.44, 2.53, 10.32], [2.47, 5.09, 10.9], [0.07, 1.65, 11.21], [1.84, 3.29, 12.45], [2.37, 0.86, 12.45], [-0.4, 4.55, 12.92], [-0.29, 1.73, 13.73], [2.05, 5.19, 14.11], [2.1, 2.59, 14.68], [2.06, 0.04, 15.01], [-0.19, 3.46, 15.63], [-0.19, 0.89, 16.1], [2.07, 4.33, 16.54], [2.07, 1.75, 17.04], [-0.2, 5.19, 17.55], [-0.2, 2.62, 18.02], [4.32, 0.05, 18.5], [2.06, 3.46, 19.04], [2.06, 0.89, 19.51], [-0.2, 4.34, 20.0], [-0.2, 1.74, 20.5], [2.05, 5.2, 20.94], [2.07, 2.63, 21.44], [4.77, 0.78, 2.05], [4.7, 3.35, 2.55], [4.74, 5.93, 3.0], [6.99, 2.51, 3.5], [7.0, 5.08, 4.04], [4.73, 1.65, 4.48], [4.74, 4.21, 4.98], [6.99, 0.78, 5.49], [6.99, 3.36, 5.96], [2.47, 5.93, 6.45], [4.73, 2.52, 6.99], [4.73, 5.09, 7.46], [6.99, 1.65, 7.94], [6.99, 4.24, 8.46], [4.73, 0.79, 8.88], [4.71, 3.36, 9.39], [4.72, 5.86, 10.06], [7.02, 2.55, 10.32], [7.05, 5.14, 10.89], [4.55, 1.59, 11.25], [6.04, 3.37, 12.27], [6.74, 0.96, 12.51], [4.18, 4.46, 13.04], [4.4, 1.73, 13.66], [6.55, 5.21, 14.1], [6.64, 2.63, 14.59], [6.6, 0.02, 15.06], [4.34, 3.46, 15.55], [4.34, 0.89, 16.08], [6.6, 4.32, 16.52], [6.59, 1.77, 17.02], [4.33, 5.19, 17.54], [4.33, 2.62, 18.01], [8.86, 0.05, 18.51], [6.59, 3.46, 19.03], [6.59, 0.9, 19.5], [4.33, 4.34, 19.99], [4.32, 1.74, 20.5], [6.58, 5.2, 20.94], [6.6, 2.63, 21.44], [9.3, 0.78, 2.05], [9.23, 3.35, 2.55], [9.27, 5.93, 3.0], [11.52, 2.5, 3.5], [11.52, 5.08, 4.04], [9.26, 1.65, 4.48], [9.26, 4.21, 4.97], [11.52, 0.78, 5.49], [11.52, 3.36, 5.96], [7.0, 5.92, 6.45], [9.26, 2.51, 6.99], [9.26, 5.08, 7.45], [11.51, 1.64, 7.94], [11.51, 4.24, 8.45], [9.26, 0.78, 8.9], [9.24, 3.34, 9.4], [9.27, 5.88, 9.98], [11.57, 2.53, 10.29], [11.52, 5.14, 10.87], [9.02, 1.55, 11.27], [10.5, 3.34, 12.21], [11.15, 0.92, 12.57], [8.67, 4.43, 13.03], [8.88, 1.71, 13.68], [11.11, 5.18, 14.07], [11.16, 2.64, 14.57], [11.11, 0.05, 15.05], [8.86, 3.47, 15.54], [8.86, 0.9, 16.09], [11.14, 4.32, 16.52], [11.11, 1.76, 17.03], [8.86, 5.19, 17.53], [8.86, 2.62, 18.0], [13.38, 0.05, 18.51], [11.12, 3.46, 19.03], [11.12, 0.9, 19.5], [8.85, 4.34, 19.99], [8.85, 1.74, 20.5], [11.11, 5.2, 20.94], [11.12, 2.63, 21.44], [0.1, 2.95, 12.45]], "top_of_the_easiest_route_A": [[0.8, 2.63, 0.24], [0.06, 5.03, 0.49], [2.66, 1.52, 0.98], [2.45, 4.25, 1.65], [2.05, 0.12, 22.04], [-0.24, 3.44, 22.35], [-0.24, 0.86, 22.92], [2.27, 4.42, 23.31], [5.33, 2.63, 0.24], [4.58, 5.03, 0.49], [7.18, 1.52, 0.98], [6.98, 4.25, 1.65], [6.58, 0.12, 22.04], [4.29, 3.44, 22.35], [4.29, 0.86, 22.92], [6.79, 4.42, 23.31], [9.86, 2.63, 0.24], [9.11, 5.03, 0.49], [11.71, 1.52, 0.98], [11.51, 4.25, 1.65], [11.11, 0.12, 22.04], [8.82, 3.44, 22.35], [8.82, 0.86, 22.92], [11.32, 4.42, 23.31], [0.26, 0.78, 2.06], [0.19, 3.34, 2.55], [0.24, 5.92, 3.0], [2.49, 2.5, 3.5], [2.5, 5.07, 4.04], [0.23, 1.64, 4.48], [0.24, 4.2, 4.99], [2.51, 0.77, 5.49], [2.51, 3.34, 5.96], [-2.02, 5.9, 6.46], [0.25, 2.49, 6.99], [0.25, 5.06, 7.46], [2.51, 1.61, 7.96], [2.51, 4.2, 8.45], [0.24, 0.76, 8.9], [0.25, 3.32, 9.41], [0.31, 5.84, 10.0], [2.56, 2.5, 10.34], [2.58, 5.06, 10.87], [0.01, 1.54, 11.31], [1.48, 3.37, 12.25], [2.14, 0.98, 12.63], [-0.35, 4.47, 13.06], [-0.27, 1.76, 13.69], [1.99, 5.23, 14.1], [2.04, 2.67, 14.61], [1.99, 0.07, 15.08], [-0.26, 3.53, 15.53], [-0.24, 0.93, 16.08], [2.03, 4.36, 16.52], [2.02, 1.8, 17.02], [-0.23, 5.22, 17.53], [-0.24, 2.64, 18.01], [4.29, 0.08, 18.49], [2.04, 3.48, 19.03], [2.04, 0.91, 19.5], [-0.22, 4.35, 19.98], [-0.22, 1.75, 20.5], [2.04, 5.2, 20.93], [2.06, 2.64, 21.43], [4.79, 0.78, 2.06], [4.71, 3.34, 2.55], [4.76, 5.92, 3.0], [7.02, 2.5, 3.51], [7.02, 5.07, 4.04], [4.76, 1.64, 4.48], [4.77, 4.19, 4.99], [7.03, 0.77, 5.5], [7.03, 3.34, 5.96], [2.51, 5.9, 6.46], [4.78, 2.49, 6.99], [4.78, 5.06, 7.45], [7.05, 1.62, 7.96], [7.04, 4.21, 8.45], [4.8, 0.75, 8.9], [4.77, 3.32, 9.39], [4.79, 5.83, 10.01], [7.06, 2.54, 10.34], [7.08, 5.11, 10.88], [4.62, 1.57, 11.28], [6.05, 3.41, 12.28], [6.72, 1.0, 12.53], [4.11, 4.44, 13.0], [4.37, 1.84, 13.67], [6.52, 5.23, 14.11], [6.6, 2.66, 14.59], [6.55, 0.09, 15.04], [4.29, 3.51, 15.54], [4.28, 0.93, 16.07], [6.56, 4.36, 16.52], [6.56, 1.79, 17.02], [4.3, 5.22, 17.54], [4.3, 2.64, 18.0], [8.82, 0.07, 18.49], [6.56, 3.48, 19.03], [6.57, 0.91, 19.5], [4.31, 4.35, 19.98], [4.31, 1.76, 20.5], [6.57, 5.2, 20.94], [6.59, 2.64, 21.43], [9.32, 0.78, 2.06], [9.24, 3.34, 2.55], [9.29, 5.92, 3.0], [11.54, 2.5, 3.5], [11.56, 5.07, 4.04], [9.28, 1.64, 4.48], [9.3, 4.2, 4.98], [11.56, 0.76, 5.49], [11.56, 3.33, 5.95], [7.04, 5.91, 6.46], [9.3, 2.48, 6.98], [9.31, 5.05, 7.44], [11.57, 1.62, 7.95], [11.58, 4.19, 8.42], [9.32, 0.75, 8.89], [9.3, 3.32, 9.4], [9.28, 5.81, 9.9], [11.6, 2.48, 10.3], [11.65, 5.04, 10.86], [9.04, 1.48, 11.27], [10.45, 3.28, 12.18], [11.26, 0.94, 12.51], [8.59, 4.37, 13.04], [8.85, 1.73, 13.68], [11.02, 5.24, 14.02], [11.1, 2.66, 14.56], [11.08, 0.07, 15.03], [8.83, 3.51, 15.53], [8.82, 0.92, 16.08], [11.08, 4.33, 16.55], [11.08, 1.79, 17.02], [8.82, 5.21, 17.55], [8.82, 2.63, 18.01], [13.35, 0.07, 18.5], [11.09, 3.48, 19.03], [11.09, 0.91, 19.5], [8.84, 4.35, 19.98], [8.84, 1.75, 20.5], [11.1, 5.2, 20.94], [11.11, 2.64, 21.43], [3.54, -0.24, 12.09]]}, "run_times": ["search for forms and paths on the learned potential PET-MAD (145 atoms): 3,021 s on 16 vCPUs (AMD EPYC).", "r²SCAN relaxations of forms, paths and saddles in the DFT code, 63 runs (82 to 145 atoms): 27 to 2,295 s each on 8 vCPUs (AMD EPYC, AMD EPYC 9755, Intel Xeon, Intel Xeon 6975P-C).", "search for forms and paths on the learned potential PET-MAD, 26 runs (82 to 145 atoms): 20 to 3,330 s each on 8 vCPUs (AMD EPYC, Intel Xeon).", "r²SCAN single point, with a search for lower electronic states, in the DFT code, 11 runs (145 to 433 atoms): 28 to 118 s each on one H100.", "PBEsol stresses of the perfect crystal, for its lattice, in the DFT code (3 atoms): 20 s on 16 vCPUs (AMD EPYC).", "PBEsol single point, with a search for lower electronic states, in the DFT code, 4 runs (145 to 433 atoms): 20 to 38 s each on one H100.", "RPBE stresses of the perfect crystal, for its lattice, in the DFT code (3 atoms): 19 s on 16 vCPUs (AMD EPYC).", "RPBE single point, with a search for lower electronic states, in the DFT code, 4 runs (145 to 433 atoms): 22 to 40 s each on one H100.", "r²SCAN single point, with a search for lower electronic states, in the DFT code (144 atoms): 661 s on 16 vCPUs (AMD EPYC 9755).", "PBEsol single point, with a search for lower electronic states, in the DFT code (144 atoms): 288 s on 16 vCPUs (Intel Xeon 6975P-C).", "RPBE single point, with a search for lower electronic states, in the DFT code (144 atoms): 361 s on 16 vCPUs (AMD EPYC 9755).", "r²SCAN single point, with a search for lower electronic states, in the DFT code, 6 runs (81 to 82 atoms): 309 to 821 s each on 8 vCPUs (AMD EPYC, Intel Xeon).", "PBEsol single point, with a search for lower electronic states, in the DFT code, 4 runs (81 to 82 atoms): 153 to 336 s each on 8 vCPUs (AMD EPYC, Intel Xeon).", "RPBE single point, with a search for lower electronic states, in the DFT code, 4 runs (81 to 82 atoms): 123 to 181 s each on 8 vCPUs (AMD EPYC).", "r²SCAN relaxation (82 atoms): 100 s on 8 vCPUs (AMD EPYC).", "rev-vdW-DF2 stresses of the perfect crystal, for its lattice, in the DFT code (3 atoms): 36 s on 16 vCPUs (Intel Xeon).", "rev-vdW-DF2 single point, with a search for lower electronic states, in the DFT code, 2 runs (81 to 82 atoms): 142 to 218 s each on 8 vCPUs (AMD EPYC, Intel Xeon).", "r²SCAN relaxation (433 atoms): 20 s on one H100.", "rev-vdW-DF2 single point, with a search for lower electronic states, in the DFT code, 2 runs (432 to 433 atoms): 28 to 55 s each on one H100."]}